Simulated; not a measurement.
{"subject": "a clean grain boundary", "material": "WC (WC type)", "boundary": "(11-20) twin boundary", "method": "Plane-wave PAW DFT in our DFT code, at 0 K, without vibrations or spin–orbit coupling. The cell is a periodic bicrystal of 36 atoms, with two equivalent boundaries about 13 Å apart. r²SCAN relaxed its atoms (to 0.01 eV/Å, from a shaken start in place of the program's test for saddles) and its third vector, with the other two held at r²SCAN's bulk lattice. The boundary's energy is the bicrystal's excess over the perfect crystal, on the same k-points in the plane. The work of separation is the energy to part one boundary into two faces in the same repeat, so it has no plastic work and no larger reconstruction. The faces are as the cut leaves them, and may keep part of the boundary. r²SCAN relaxed the faces on a coarser mesh, and their energy is on the bicrystal's. The values in PBEsol and RPBE are single points on r²SCAN's structures, scaled evenly to each method's own bulk volume. The bicrystal's mesh has 240 k-points, a Gaussian smearing of 0.15 eV is extrapolated to none, and the smooth cutoff's middle is 450 eV in r²SCAN, 450 eV in PBEsol and 450 eV in RPBE. The search for lower electronic states was on for these energies.", "search": "Potentials only proposed the structures. 2,331 trials, many with annealing, varied the grains' slide and the boundary's number of atoms, in repeats of up to 3 coincidence cells, at the crystal's own composition. Most ran on the learned potential NEP89, and the learned potential PET-MAD ranked the best. The first two searches, which were independent, ended on the same energy. r²SCAN relaxed 4 candidates, and this is the lowest that ended soundly, or the simplest within 0.003 J/m² plus 0.7% of it. The cut is the weakest that the potential found among 24 flat and wavy ones.", "lab_check": "Our energies of conducting compounds' boundaries have no lab check, as we found no usable measurement.", "our_tests": "These are of samples from all our crystals. Of 62 boundaries searched again, about three times as long and from other seeds, 4 fell by 3 to 5% in energy and no other by over 1%. In 30, grains 1.7 times as thick changed the energy by 1.3% on average (at most 6.5%), and the excess volume by 0.03 Å (10% of its mean). Relaxing 13 again, with no symmetry and the program's own tolerances and test for saddles, left 12 within 0.5%, while one grain of the other transformed. On six, VASP's r²SCAN was within 3% of our DFT code's in the work of separation, and in the energy within 4%, or 0.003 J/m² for a twin of 0.02.", "doubts": ["Its work of separation is an upper bound, as a larger repeat or a further search may find a weaker cut."], "geometry": {"relation": "The upper grain is the lower one turned by 180° about the boundary's normal.", "disorientation_deg": 60, "lower_grain's_directions": {"x": "[1-100]", "y": "[000-1]"}, "r²SCAN_lattice_constants_A": [2.913, 2.913, 2.836], "in_series": ["twins by 180° on planes through [1-100], at 180° (twice the plane's angle to (0001))", "twins by 180° about the boundary's normal"]}, "boundary_energy_J_m2": {"r²SCAN": 2.794, "PBEsol": 2.752, "RPBE": 2.536}, "work_of_separation_J_m2": {"r²SCAN": 5.26, "PBEsol": 5.6, "RPBE": 4.49}, "agreement": "The methods agree on the sign of the boundary's energy, and span 9% of r²SCAN's value. The methods agree on the sign of the work of separation, and span 21% of r²SCAN's value.", "r²SCAN_plain_faces": {"about": "r²SCAN relaxed the perfect crystal's slab, 14 Å thick or more and in its smallest repeat, at the flat cut on this plane that the potential found weakest. Where the grains' planes differ, it's the mean of their two slabs. The work to those faces is the work of that cleaving less the boundary's energy.", "work_of_cleaving_the_perfect_crystal_J_m2": 8.05, "work_of_separation_to_those_faces_J_m2": 5.26}, "r²SCAN_form": {"about": "A bond joins unlike atoms within 2.75 Å, so any between like atoms go uncounted. An atom is disturbed if its nearest shells, of twelve or more atoms, lie, as a root mean square, over a tenth of the shortest bond from their places in either grain. A hole's radius is the distance from its middle to the nearest nucleus. Counts are for one boundary.", "excess_volume_A3_per_A2": 0.08, "repeat_in_coincidence_cells": 1, "repeat's_area_A2": 14.3, "the_boundary's_plane_is": "no mirror or glide plane", "disturbed_atoms_per_nm2": 55.9, "net_bonds_missing_per_nm2": 14.0, "bonds_cut_in_separation_per_nm2": 14.0, "shortest_distances_A": {"bicrystal": {"C–C": 2.44, "C–W": 2.09, "W–W": 2.84}, "bulk": {"C–C": 2.84, "C–W": 2.2, "W–W": 2.84}}, "roomiest_hole's_radius_A": {"bicrystal": 1.9, "bulk": 1.82}}, "r²SCAN_sites": {"about": "The 4 most disturbed of the boundary's unlike sites, and then the bulk's.", "columns": ["element", "height_over_the_boundary_A", "in_each_repeat", "bonds", "shortest_bond_A", "mean_bond_A", "voronoi_volume_A3", "bader_charge_e"], "rows": [["C", 0.97, 2, 5, 2.09, 2.12, 9.8, -1.35], ["W", 0.77, 2, 5, 2.1, 2.16, 11.8, 1.25], ["C", 2.22, 2, 6, 2.19, 2.21, 10.5, -1.5], ["W", 2.21, 2, 6, 2.09, 2.17, 10.3, 1.58], ["W", "bulk", null, 6, 2.2, 2.2, 10.4, 1.49], ["C", "bulk", null, 6, 2.2, 2.2, 10.4, -1.49]]}, "r²SCAN_other_forms": [{"repeat_in_coincidence_cells": 1, "boundary_energy_J_m2": 2.812, "excess_volume_A3_per_A2": 0.16}, {"repeat_in_coincidence_cells": 2, "boundary_energy_J_m2": 3.029, "excess_volume_A3_per_A2": 0.14}], "r²SCAN_structure": {"about": "The relaxed bicrystal, in Cartesian Å. One boundary lies at z = 13.18, and the other at about 0.", "cell": [[5.045, 0.0, 0.0], [0.0, 2.836, 0.0], [0.0, 0.0, 26.366]], "atoms": ["W 1.13 2.13 0.77", "C 2.73 0.71 0.97", "W 3.64 2.13 2.21", "C 0.30 0.71 2.22", "W 1.14 2.13 3.69", "C 2.82 0.71 3.69", "W 3.66 2.13 5.14", "C 0.30 0.71 5.14", "C 2.82 0.71 6.59", "W 1.14 2.13 6.59", "C 0.30 0.71 8.05", "W 3.66 2.13 8.05", "C 2.82 0.71 9.49", "W 1.14 2.13 9.50", "C 0.30 0.71 10.97", "W 3.64 2.13 10.97", "C 2.73 0.71 12.21", "W 1.13 2.13 12.42", "W 3.91 0.71 13.95", "C 2.31 2.13 14.15", "W 1.40 0.71 15.40", "C 4.75 2.13 15.40", "W 3.91 0.71 16.87", "C 2.23 2.13 16.88", "W 1.38 0.71 18.32", "C 4.74 2.13 18.32", "C 2.22 2.13 19.77", "W 3.90 0.71 19.77", "C 4.74 2.13 21.23", "W 1.38 0.71 21.23", "C 2.23 2.13 22.67", "W 3.91 0.71 22.68", "C 4.75 2.13 24.15", "W 1.40 0.71 24.15", "C 2.31 2.13 25.40", "W 3.91 0.71 25.60"]}, "notes_on_the_results": {"doubts": ["In r²SCAN and RPBE the cleaved cell is spin-polarised."]}, "run_times": ["search for the boundary's low forms, on the learned potential NEP89 (in LAMMPS) and the learned potential PET-MAD, 2 runs: 676 to 735 s each on 16 vCPUs (AMD EPYC, Intel Xeon).", "r²SCAN relaxation of the bulk, in our DFT code (2 atoms): 23 s on 16 vCPUs (AMD EPYC).", "r²SCAN relaxation of one form of the boundary, with single points of it and of the perfect crystal, in our DFT code (32 atoms): 97 s on 8 vCPUs (AMD EPYC).", "r²SCAN relaxation of one form of the boundary, with single points of it and of the perfect crystal, in our DFT code, 3 runs (36 to 72 atoms): 58 to 384 s each on 16 vCPUs (AMD EPYC 9755, AMD EPYC 9R45).", "r²SCAN single points of the bicrystal and the perfect crystal, in our DFT code, 3 runs (32 to 72 atoms): 160 to 435 s each on 16 vCPUs (Intel Xeon).", "search for the weakest cut, on the learned potential PET-MAD (36 atoms): 39 s on 16 vCPUs (Intel Xeon).", "r²SCAN relaxation and single point of the cleaved cell, in our DFT code (36 atoms): 477 s on 16 vCPUs (Intel Xeon).", "PBEsol relaxation of the bulk, in our DFT code (2 atoms): 26 s on 16 vCPUs (AMD EPYC).", "PBEsol single points of the bicrystal and the perfect crystal, in our DFT code (18 atoms): 115 s on 16 vCPUs (Intel Xeon).", "PBEsol single point of the cleaved cell, in our DFT code (36 atoms): 112 s on 16 vCPUs (Intel Xeon).", "RPBE relaxation of the bulk, in our DFT code (2 atoms): 22 s on 16 vCPUs (AMD EPYC).", "RPBE single points of the bicrystal and the perfect crystal, in our DFT code (36 atoms): 100 s on 16 vCPUs (Intel Xeon).", "RPBE single point of the cleaved cell, in our DFT code (36 atoms): 337 s on 16 vCPUs (Intel Xeon).", "search for the perfect crystal's weakest flat cut, on the learned potential PET-MAD (20 atoms): 19 s on 8 vCPUs (AMD EPYC).", "r²SCAN relaxation and single point of the cleaved cell, in our DFT code (20 atoms): 619 s on 8 vCPUs (Intel Xeon)."]}